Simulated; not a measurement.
{"material": "P-3m1 SrMg₂Sb₂(0001) on R-3m RbErS₂(0001)", "family": "junctions of semiconductors and insulators", "design": {"substrate": "RbErS2", "film": "SrMg2Sb2", "fit": 1}, "method": "One abrupt interface between two stoichiometric slabs in vacuum, at 0 K, with the film strained to the substrate. Indices are on the axes of each space group's standard setting. Each crystal was relaxed beforehand in r²SCAN+rVV10 in VASP. The learned potential PET-MAD ranked its faces and endings, and with D3 chose the arrangement, and but for magnetic metals and some other magnets set the film's thinning and inner displacements and each slab's far face, which DFT holds as they are. r²SCAN+rVV10 in our DFT code (PAW, 480 eV, dipole correction) relaxed up to 6 Å on each side of the interface, and the same atoms of each slab alone, for up to three pairs of endings. The values are those of the pair with the highest work of separation less the cost of its two cuts, which is the potential's less what the bare slabs gain in DFT. Band edges are those of the unstrained bulk crystals in HSE06, plus any spin–orbit shift from r²SCAN in VASP, lined up by the atoms' potentials in each slab's middle, and followed to the interface along any field there.", "check_against_measurements": {"summary": "The valence offsets were compared with published measurements on 103 pairs, whatever face was measured, and the conduction offsets on 40, many of them derived from measured gaps. They were 0.91 and 0.93 eV off (root mean square). Half of the valence offsets were within 0.38 eV, but 19 missed by over 1 eV, and the worst by 3.9 eV. Sorted afterwards, those with a face that is said to be made neutral by a partly filled plane, or with a warning of a field, did no better than predicting no change, and those with a gap of over 6 eV were about 1.2 eV off. The work and the dipole are unchecked. About a fifth of the library was added after this comparison: most of its magnets, ordered alloys and semimetals, every crystal of over 24 atoms, and those with Pr, Nd or a noble gas.", "properties": {"valence offset": {"bar": "missed, with a mean error in a change of 0.92 eV, against a bar of 0.35 and 1.76 for predicting no change", "least_change_taken_as_resolved": "0.95 eV"}, "conduction offset": {"bar": "missed, with a mean error in a change of 0.70 eV, against a bar of 0.35 and 1.42 for predicting no change", "least_change_taken_as_resolved": "0.95 eV"}}}, "known_limit": "Where our DFT code holds a lanthanide's 4f shell in the core, it uses pslibrary's PAW files with an added f projector. That projector was set by agreement with VASP, so a repeat in VASP isn't wholly independent.", "warnings": ["The 4f electrons of Er are held in the core, as for a trivalent atom, by pslibrary's PAW files with an added f projector that was set by agreement with VASP.", "Nothing tests how far the two crystals would react in time, or whether this interface could be grown. Other faces, endings or oxygen contents can give very different values."], "caution": "Some of these results are doubtful; see the notes after them.", "substrate": {"formula": "RbErS2", "space_group": "R-3m", "lattice_lengths_A": [3.999, 3.999, 22.825], "face": "(0001)", "cells_in_the_ending": 2, "outer_planes_before_relaxing": "Rb, S₂ at 2.3 Å", "on_the_relaxed_bare_face": "each element's outermost atom lies at a depth of 0.0 Å for Rb, 2.0 Å for S and 3.5 Å for Er", "hse06_gap_eV": 3.16, "r2scan_rvv10_gap_without_spin_orbit_coupling_eV": 2.63, "spin_orbit_coupling_included": true, "bare_ionisation_energy_eV": 2.02, "bare_electron_affinity_eV": -1.14}, "film": {"formula": "SrMg2Sb2", "space_group": "P-3m1", "lattice_lengths_A": [4.714, 4.714, 7.824], "face": "(0001)", "cells_in_the_ending": 1, "outer_planes_before_relaxing": "Mg, Sb at 0.9 Å, Sr at 2.9 Å", "on_the_relaxed_bare_face": "each element's outermost atom lies at a depth of 0.0 Å for Mg, 0.6 Å for Sb and 2.8 Å for Sr", "note": "The lattice lengths are the unstrained crystal's, and the bare levels the strained film's.", "hse06_gap_eV": 1.29, "r2scan_rvv10_gap_without_spin_orbit_coupling_eV": 1.3, "spin_orbit_coupling_included": true, "bare_ionisation_energy_eV": 3.81, "bare_electron_affinity_eV": 2.52}, "fit": "3 cells of SrMg₂Sb₂(0001) on 4 of RbErS₂(0001), with [01-10] along [1-210], in 55.4 Å² and 93 atoms; the film is strained by −2.0% and −2.0% in the plane and +1.3% along its normal", "values": {"valence_offset_eV": -0.94, "conduction_offset_eV": -2.81, "work_of_separation_J_per_m2": 0.18, "shortest_distance_across_A": 3.66, "interface_dipole_eV": 0.85, "alignment": "staggered (type II), with the lower conduction edge in SrMg₂Sb₂ and the higher valence edge in RbErS₂"}, "standard_errors": {}, "definitions": {"valence_offset_eV": "The film's valence edge less the substrate's.", "conduction_offset_eV": "The film's conduction edge less the substrate's.", "work_of_separation_J_per_m2": "The energy to part the interface into two relaxed slabs, with the film still strained.", "shortest_distance_across_A": "The shortest distance between an atom of the substrate and one of the film.", "interface_dipole_eV": "How far joining raises the film's levels against the substrate's, from where a common vacuum level puts them."}, "search": ["the learned potential PET-MAD, with D3's dispersion, relaxed 32 placings, and has a work of separation of 0.23 J/m² for this one", "RbErS₂(0001) is made neutral by a partly filled outer plane, and ends, before relaxing and in 2 cells of its face, in Rb, S₂ at 2.3 Å", "SrMg₂Sb₂ ends, before relaxing and in one cell of its face, in Mg, Sb at 0.9 Å, Sr at 2.9 Å", "the potential has no spin, and was given Y in place of Er"], "other_endings": [], "bonding": "shortest distance across 3.66 Å (Mg–Rb, the film's atom first); contacts within 1.17 times their covalent radii and 0.7 Å of both atoms' shortest: Mg–Rb 7.2 per nm² at 3.66–4.05 Å, Sb–Rb 3.6 per nm² at 3.87–3.96 Å", "structure": {"cell_A": [[-7.999, 0.0, 0.0], [3.999, -6.927, 0.0], [0.0, 0.0, 60.48]], "symbols": "Rb S S Er Er S S Rb Rb S S Er Er S S Rb Rb S S Er Er S S Rb Rb S S Er Er S S Rb Rb S S Er Er S S Rb Rb S S Er Er S S Rb Mg Sb Sr Sb Mg Mg Sb Sr Sb Mg Mg Sb Sr Sb Mg Mg Sb Sr Sb Mg Mg Sb Sr Sb Mg Mg Sb Sr Sb Mg Mg Sb Sr Sb Mg Mg Sb Sr Sb Mg Mg Sb Sr Sb Mg", "substrate_atoms": 48, "positions_from_the_learned_potential_A": [[-2.02, -3.48, 7.0], [-4.0, -4.62, 9.08], [-2.01, -1.16, 9.06], [0.01, -2.3, 10.54], [-4.02, -2.32, 10.58], [-1.99, -3.46, 12.06], [1.98, -3.47, 12.06], [-2.0, -1.15, 14.38], [-4.0, -4.62, 14.38], [-4.0, -2.31, 16.72], [-0.0, -2.31, 16.72], [-0.0, -0.0, 18.18], [-2.0, -3.46, 18.18], [-2.0, -1.15, 19.64], [-4.0, -4.62, 19.64], [-0.0, -2.31, 21.99], [-4.0, -2.31, 21.99], [-2.01, -3.45, 24.26], [-4.0, -6.91, 24.26], [-4.01, -4.62, 25.8], [-1.99, -1.14, 25.78], [-0.0, -2.31, 27.27], [-4.02, -2.29, 27.26], [-2.07, -3.45, 29.32], [-4.02, -0.01, 7.0], [-6.0, -1.15, 9.08], [-0.01, -4.62, 9.06], [2.01, -5.77, 10.54], [-2.02, -5.78, 10.58], [0.01, -6.92, 12.06], [-0.01, -0.01, 12.06], [-0.0, -4.62, 14.38], [-6.0, -1.15, 14.38], [-2.0, -5.77, 16.72], [2.0, -5.77, 16.72], [2.0, -3.46, 18.18], [-4.0, -0.0, 18.18], [0.0, -4.62, 19.64], [-6.0, -1.15, 19.64], [2.0, -5.77, 21.99], [-2.0, -5.77, 21.99], [-0.02, -6.92, 24.27], [-5.99, -3.45, 24.26], [-6.02, -1.16, 25.81], [0.02, -4.6, 25.78], [2.01, -5.75, 27.24], [-2.0, -5.76, 27.27], [0.08, -6.88, 29.34], [-0.65, -3.85, 53.48], [-1.98, -1.54, 52.86], [-3.31, -3.85, 50.73], [-0.65, -3.85, 48.7], [-1.98, -1.54, 47.78], [-0.65, -3.85, 45.79], [-1.98, -1.54, 44.87], [-3.31, -3.85, 42.82], [-0.65, -3.85, 40.77], [-1.98, -1.54, 39.85], [-0.65, -3.85, 37.86], [-1.98, -1.54, 36.94], [-3.34, -3.86, 34.96], [-0.61, -3.88, 32.75], [-1.95, -1.52, 32.49], [3.35, -6.16, 53.48], [2.02, -3.85, 52.86], [0.69, -6.16, 50.73], [3.35, -6.16, 48.7], [2.02, -3.85, 47.78], [3.35, -6.16, 45.79], [2.02, -3.85, 44.87], [0.69, -6.16, 42.82], [3.35, -6.16, 40.77], [2.02, -3.85, 39.85], [3.35, -6.16, 37.86], [2.02, -3.85, 36.94], [0.69, -6.12, 34.97], [3.29, -6.07, 32.74], [2.0, -3.8, 31.86], [-4.65, -1.54, 53.48], [-1.98, -6.16, 52.86], [0.69, -1.54, 50.73], [-4.64, -1.54, 48.7], [-1.98, -6.16, 47.78], [-4.65, -1.54, 45.79], [-1.98, -6.16, 44.87], [0.69, -1.54, 42.82], [-4.64, -1.54, 40.77], [-1.98, -6.16, 39.85], [-4.65, -1.54, 37.86], [-1.98, -6.16, 36.94], [0.71, -1.56, 34.97], [-4.66, -1.57, 32.74], [-2.04, -6.18, 32.37]], "relaxed_positions_A": [[-2.02, -3.48, 7.0], [-4.0, -4.62, 9.08], [-2.01, -1.16, 9.06], [0.01, -2.3, 10.54], [-4.02, -2.32, 10.58], [-1.99, -3.46, 12.06], [1.98, -3.47, 12.06], [-2.0, -1.15, 14.38], [-4.0, -4.62, 14.38], [-4.0, -2.31, 16.72], [0.0, -2.31, 16.72], [0.0, 0.0, 18.18], [-2.0, -3.46, 18.18], [-2.0, -1.15, 19.64], [-4.0, -4.62, 19.64], [0.0, -2.31, 21.99], [-4.0, -2.31, 21.99], [-2.0, -3.46, 24.33], [-3.99, -6.92, 24.32], [-4.01, -4.62, 25.79], [-1.98, -1.13, 25.78], [-0.0, -2.3, 27.26], [-4.02, -2.3, 27.24], [-2.06, -3.48, 29.24], [-4.02, -0.01, 7.0], [-6.0, -1.15, 9.08], [-0.01, -4.62, 9.06], [2.01, -5.77, 10.54], [-2.02, -5.78, 10.58], [0.01, -6.92, 12.06], [-0.01, -0.01, 12.06], [0.0, -4.62, 14.38], [-6.0, -1.15, 14.38], [-2.0, -5.77, 16.72], [2.0, -5.77, 16.72], [2.0, -3.46, 18.18], [-4.0, 0.0, 18.18], [0.0, -4.62, 19.64], [-6.0, -1.15, 19.64], [2.0, -5.77, 21.99], [-2.0, -5.77, 21.99], [-0.01, -6.92, 24.34], [-5.99, -3.45, 24.32], [-6.02, -1.16, 25.8], [0.02, -4.6, 25.78], [2.02, -5.74, 27.24], [-2.0, -5.78, 27.25], [0.07, -6.89, 29.25], [-0.66, -3.86, 53.54], [-1.99, -1.55, 52.92], [-3.32, -3.86, 50.79], [-0.65, -3.86, 48.76], [-1.99, -1.55, 47.83], [-0.65, -3.86, 45.84], [-1.99, -1.55, 44.92], [-3.32, -3.86, 42.88], [-0.65, -3.86, 40.83], [-1.99, -1.55, 39.91], [-0.65, -3.86, 37.92], [-1.99, -1.55, 37.0], [-3.34, -3.85, 34.96], [-0.63, -3.89, 32.81], [-1.94, -1.53, 32.33], [3.34, -6.17, 53.54], [2.01, -3.86, 52.92], [0.68, -6.17, 50.79], [3.35, -6.17, 48.76], [2.01, -3.86, 47.83], [3.34, -6.16, 45.84], [2.01, -3.86, 44.92], [0.68, -6.17, 42.88], [3.35, -6.17, 40.83], [2.01, -3.86, 39.91], [3.34, -6.16, 37.92], [2.01, -3.86, 37.0], [0.68, -6.15, 34.96], [3.31, -6.1, 32.86], [2.01, -3.83, 31.92], [-4.66, -1.55, 53.54], [-1.99, -6.17, 52.92], [0.68, -1.55, 50.79], [-4.65, -1.55, 48.76], [-1.99, -6.17, 47.83], [-4.65, -1.55, 45.84], [-1.99, -6.16, 44.92], [0.68, -1.55, 42.88], [-4.65, -1.55, 40.83], [-1.99, -6.17, 39.91], [-4.65, -1.55, 37.92], [-1.99, -6.16, 37.0], [0.7, -1.56, 34.95], [-4.65, -1.57, 32.8], [-2.05, -6.2, 32.24]], "largest_force_eV_per_A": 0.037}, "notes_on_the_results": {"warnings": ["Alone, the slab of RbErS₂ has states deep in its gap, as a face that isn't fully reconstructed does. Its bare levels, the dipole and the work may therefore be far from a real surface's, and so may the line-up where the crystals hardly bond."]}, "run_times": ["structure search with the learned potential PET-MAD and D3 (93 atoms): 66 s on 16 vCPUs (AMD EPYC).", "r²SCAN+rVV10 potentials and edges of a bulk crystal in our DFT code, 2 runs (4 to 5 atoms): 6 to 11 s each on 16 vCPUs (AMD EPYC, Intel Xeon).", "HSE06 band edges of a bulk crystal in our DFT code (4 atoms): 19 s on 16 vCPUs (AMD EPYC).", "HSE06 band edges of a bulk crystal in our DFT code (5 atoms): 12 s on 16 vCPUs (AMD EPYC).", "r²SCAN+rVV10 relaxation of a slab in our DFT code, 3 runs (45 to 93 atoms): 23 to 299 s each on 16 vCPUs (Intel Xeon).", "r²SCAN+rVV10 single point of a slab in our DFT code, 3 runs (45 to 93 atoms): 50 to 376 s each on 16 vCPUs (Intel Xeon)."]}